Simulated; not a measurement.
{"property": "how strain changes a point defect's energies", "host": "diamond", "formula": "C", "defect": "Mg on a site of C paired with Sn on a site of C", "symbol": "Mg_C–Sn_C", "method": "Plane-wave PAW DFT, in a supercell of 256 sites with one k-point away from Γ, Gaussian smearing of 0.01 eV and no symmetry, at 0 K and without vibrations, dispersion or spin–orbit coupling. Each charge starts from its own lowest site, structure and spin, which a search of many sites, rebonded shapes and random moves had found in r²SCAN and HSE06, without strain and with an older build. Other low shapes or spins were tried again here, and any that came lower was taken. HSE06 relaxed the atoms to 0.005 eV/Å without strain, and to 0.01 at each strain of the series. DD-r²SCAN and r²SCAN each moved the atoms again, without strain. Each method has its own lattice and elastic constants, and its cutoff's middle is 390 eV in HSE06, 450 eV in DD-r²SCAN and 450 eV in r²SCAN. DD-r²SCAN is a dielectric-dependent global hybrid on r²SCAN, whose 17.3% of exact exchange is the inverse of r²SCAN's optical permittivity. G₀W₀ gives only the slope of the host's gap, on r²SCAN's orbitals and lattice and among 6×6×6 k-points. Each relaxed cell was searched for lower electronic states, with an open shell's net spin held. A strained one starts from the unstrained structure and magnetic order, so another form may come lower under strain. Dipoles come from the stress less the perfect supercell's, averaged over the defect's own symmetry. Charged formation energies have Kumagai and Oba's correction, with r²SCAN's static permittivity and its slope in the strain. Their dipoles take the band edge's own slope, in place of the program's estimated offset.", "known_error": "Against measurements, and as a share of their mean size, HSE06 missed the volumes of 12 dopants in Si, Ge, GaAs and diamond by 20% on average, the pressure shifts of 16 levels in Si, Ge, GaAs and InP by 19%, and the traceless dipoles of 6 defects in Si and diamond by 26%, with every clear sign right. Most of those levels' shifts are largely the band's own. No other host was checked, and so no oxide or nitride.", "definitions": "Strain and stress are positive in tension. The conventional cell's a lies along x and its b in the plane of x and y, and tensors are listed as xx, yy, zz, yz, xz and xy. The elastic dipole is minus the formation energy's slope in the strain, with the atoms' chemical potentials fixed. The relaxation volume is that energy's slope in the pressure, where 1 Å³ is 6.24 meV/GPa. It's the crystal's change of volume at a fixed number of sites. An atom's listed neighbours are only its nearest, and may leave out bonds that are over about a tenth longer. A charged defect's values depend on where its electrons go, and have the Fermi level tied to the valence band's top unless they name the conduction band. Where a strain splits either edge, dipoles and slopes take its mean, while the series takes the highest valence state and the lowest conduction one. Under biaxial strain the crystal is a film on the named plane with a free face, and under uniaxial stress a bar along the named direction with free sides, both by linear elasticity. Slopes are for the printed orientation under each equivalent plane or direction. The series takes at each sign the one that lowers the energy most, as if the defect could turn. Each charge is oriented and turned by itself, so the difference of two charges' printed slopes needn't be a level's.", "notes": ["By the search it can also take the charge -2 and +2, at which it wasn't strained."], "host_crystal": {"space_group": "Fd-3m", "a_b_c_Å": {"HSE06": [3.545, 3.545, 3.545], "DD-r²SCAN": [3.546, 3.546, 3.546], "r²SCAN": [3.56, 3.56, 3.56]}, "volume_per_atom_Å3": {"HSE06": 5.57, "DD-r²SCAN": 5.57, "r²SCAN": 5.64}, "bulk_modulus_GPa": {"HSE06": 471, "DD-r²SCAN": 471, "r²SCAN": 451}, "elastic_constants_in_HSE06_GPa": {"C11": 1138, "C12": 137, "C44": 609}, "band_gap_eV": {"HSE06": 5.33, "DD-r²SCAN": 5.62, "r²SCAN": 4.36}, "gap_under_pressure_meV_per_GPa": {"HSE06": 5.3, "DD-r²SCAN": 5.4, "r²SCAN": 5.1, "G₀W₀": 6.2}, "dipole_to_add_per_unit_charge_for_the_conduction_band_in_HSE06_eV": [2.5, 2.5, 2.5, 0.0, 0.0, 0.0]}, "states": [{"charge": 1, "net_spin_μB": 1, "structure_in_HSE06": {"point_group_within_0.04_Å": "m", "in_words": "One Sn has 3 C at 1.98 to 2.01 Å, 1 Mg at 2.24 Å and 3 C at 2.29 to 2.30 Å, and lies 0.49 Å from a site of C, which in the perfect crystal has 4 neighbours at a mean 1.53 Å. One Mg lies between the sites, with 6 C at 1.82 to 1.87 Å, 3 C at 2.04 to 2.05 Å and 1 Sn at 2.24 Å. A site of C, which in the perfect crystal has 4 neighbours at a mean 1.53 Å, is empty, with 1 Sn at 1.05 Å and 3 C at 1.77 to 1.78 Å from its middle. The largest moments, in μB, are 0.20 on C and 0.14 on C.", "nearest_atoms_Å": ["Sn -0.64 0.63 -0.63", "Mg 0.67 -0.66 0.66", "C 0.94 -0.95 -1.15", "C 0.94 1.15 0.95", "C -1.15 -0.95 0.95", "C 1.82 -1.83 -0.12", "C -0.12 -1.82 1.82", "C 1.82 0.12 1.83", "C -1.91 -0.14 -1.93", "C -1.91 1.93 0.14", "C 0.14 1.94 -1.94", "C 2.69 -0.85 0.85", "C 0.85 -2.69 0.85", "C 0.85 -0.85 2.69"]}, "Bader_charges_and_volumes_in_HSE06": "Sn +1.75 e and 9.9 Å³; Mg +1.63 e and 3.1 Å³", "elastic_dipole_eV": {"HSE06": [62.3, 66.0, 66.0, 17.6, -13.8, 13.8], "DD-r²SCAN": [62.6, 66.5, 66.5, 17.8, -14.0, 14.0], "r²SCAN": [61.5, 65.3, 65.3, 17.3, -13.8, 13.8]}, "relaxation_volume_Å3": {"HSE06": 22.0, "DD-r²SCAN": 22.2, "r²SCAN": 22.8}, "relaxation_volume_with_the_Fermi_level_at_the_conduction_band_Å3": {"HSE06": 22.9, "DD-r²SCAN": 23.1, "r²SCAN": 23.6}, "slopes_of_the_formation_energy": {"meV_per_%_of_biaxial_strain": {"(0 0 1), (0 1 0)": {"HSE06": -1123, "DD-r²SCAN": -1144, "r²SCAN": -1128}, "(1 0 0)": {"HSE06": -1169, "DD-r²SCAN": -1191, "r²SCAN": -1174}}, "meV_per_%_of_strain_under_uniaxial_stress": {"[1 1 0], [1 0 -1]": {"HSE06": -696, "DD-r²SCAN": -707, "r²SCAN": -696}, "[1 -1 0], [1 0 1]": {"HSE06": -416, "DD-r²SCAN": -425, "r²SCAN": -417}, "[0 1 1]": {"HSE06": -757, "DD-r²SCAN": -770, "r²SCAN": -754}, "[0 1 -1]": {"HSE06": -401, "DD-r²SCAN": -409, "r²SCAN": -404}}}}, {"charge": 0, "net_spin_μB": 0, "structure_in_HSE06": {"point_group_within_0.04_Å": "3m", "in_words": "One Sn has 3 C at 1.97 Å, 1 Mg at 2.25 Å and 3 C at 2.32 Å, and lies 0.45 Å from a site of C, which in the perfect crystal has 4 neighbours at a mean 1.53 Å. One Mg lies between the sites, with 6 C at 1.83 to 1.84 Å, 3 C at 2.06 Å and 1 Sn at 2.25 Å. A site of C, which in the perfect crystal has 4 neighbours at a mean 1.53 Å, is empty, with 1 Sn at 1.08 Å and 3 C at 1.77 to 1.78 Å from its middle.", "nearest_atoms_Å": ["Sn -0.64 0.64 -0.64", "Mg 0.66 -0.66 0.66", "C 0.96 -0.96 -1.14", "C -1.14 -0.96 0.96", "C 0.96 1.14 0.96", "C 1.83 -1.83 -0.11", "C -0.11 -1.83 1.83", "C 1.83 0.11 1.83", "C 0.16 1.91 -1.91", "C -1.91 -0.16 -1.91", "C -1.91 1.91 0.16", "C 0.86 -2.70 0.86", "C 2.70 -0.86 0.86", "C 0.86 -0.86 2.70"]}, "Bader_charges_and_volumes_in_HSE06": "Sn +1.81 e and 9.7 Å³; Mg +1.63 e and 3.1 Å³", "elastic_dipole_eV": {"HSE06": [65.4, 65.4, 65.4, 16.3, -16.3, 16.3], "DD-r²SCAN": [65.9, 65.9, 65.9, 16.5, -16.5, 16.5], "r²SCAN": [64.6, 64.6, 64.6, 16.1, -16.1, 16.1]}, "relaxation_volume_Å3": {"HSE06": 22.3, "DD-r²SCAN": 22.4, "r²SCAN": 23.0}, "slopes_of_the_formation_energy": {"meV_per_%_of_biaxial_strain": {"(0 0 1), (0 1 0), (1 0 0)": {"HSE06": -1151, "DD-r²SCAN": -1172, "r²SCAN": -1153}}, "meV_per_%_of_strain_under_uniaxial_stress": {"[1 1 0], [1 0 -1], [0 1 1]": {"HSE06": -735, "DD-r²SCAN": -747, "r²SCAN": -732}, "[1 -1 0], [1 0 1], [0 1 -1]": {"HSE06": -405, "DD-r²SCAN": -413, "r²SCAN": -406}}}}, {"charge": -1, "net_spin_μB": 1, "structure_in_HSE06": {"point_group_within_0.04_Å": "1", "in_words": "One Sn has 3 C at 1.99 Å, 3 C at 2.24 to 2.30 Å and 1 Mg at 2.29 Å, and lies 0.53 Å from a site of C, which in the perfect crystal has 4 neighbours at a mean 1.53 Å. One Mg lies between the sites, with 9 C at 1.80 to 2.06 Å and 1 Sn at 2.29 Å. A site of C, which in the perfect crystal has 4 neighbours at a mean 1.53 Å, is empty, with 1 Sn at 1.01 Å and 3 C at 1.73 to 1.80 Å from its middle. The host's other largest moves are C by 0.37 Å and C by 0.31 Å. The largest moments, in μB, are 0.31 on C and 0.25 on C.", "nearest_atoms_Å": ["Sn -0.62 0.62 -0.67", "Mg 0.64 -0.66 0.76", "C 0.94 -0.92 -1.15", "C 0.97 1.16 0.90", "C -1.18 -0.99 0.84", "C -0.29 -1.97 1.59", "C 1.88 0.19 1.80", "C 1.80 -1.79 -0.16", "C 1.01 -0.68 2.71", "C 0.14 1.93 -1.97", "C -1.92 -0.13 -1.98", "C -1.91 1.93 0.08", "C 0.80 -2.70 0.77", "C 2.70 -0.82 0.81"]}, "Bader_charges_and_volumes_in_HSE06": "Sn +1.84 e and 9.7 Å³; Mg +1.63 e and 3.2 Å³", "elastic_dipole_eV": {"HSE06": [73.8, 72.4, 63.9, 23.8, -5.9, 30.2], "DD-r²SCAN": [74.3, 73.0, 64.3, 24.4, -5.9, 30.6], "r²SCAN": [72.6, 71.4, 63.0, 23.8, -5.9, 29.7]}, "relaxation_volume_Å3": {"HSE06": 23.8, "DD-r²SCAN": 24.0, "r²SCAN": 24.5}, "relaxation_volume_with_the_Fermi_level_at_the_conduction_band_Å3": {"HSE06": 23.0, "DD-r²SCAN": 23.1, "r²SCAN": 23.7}, "slopes_of_the_formation_energy": {"meV_per_%_of_biaxial_strain": {"(0 0 1)": {"HSE06": -1308, "DD-r²SCAN": -1331, "r²SCAN": -1304}, "(0 1 0)": {"HSE06": -1203, "DD-r²SCAN": -1225, "r²SCAN": -1202}, "(1 0 0)": {"HSE06": -1185, "DD-r²SCAN": -1208, "r²SCAN": -1188}}, "meV_per_%_of_strain_under_uniaxial_stress": {"[1 1 0]": {"HSE06": -952, "DD-r²SCAN": -967, "r²SCAN": -944}, "[1 -1 0]": {"HSE06": -343, "DD-r²SCAN": -350, "r²SCAN": -343}, "[1 0 -1]": {"HSE06": -655, "DD-r²SCAN": -665, "r²SCAN": -653}, "[0 1 1]": {"HSE06": -828, "DD-r²SCAN": -844, "r²SCAN": -827}, "[1 0 1]": {"HSE06": -536, "DD-r²SCAN": -547, "r²SCAN": -534}, "[0 1 -1]": {"HSE06": -346, "DD-r²SCAN": -352, "r²SCAN": -345}}}}], "levels": [{"transition": "(+1/0)", "above_the_valence_band_eV": {"HSE06": 0.77, "DD-r²SCAN": 0.89, "r²SCAN": 0.46}, "growth_of_its_distance_from_the_valence_band_meV_per_GPa": {"HSE06": 2, "DD-r²SCAN": 2, "r²SCAN": 1}, "growth_of_its_distance_from_the_conduction_band_meV_per_GPa": {"HSE06": 4, "DD-r²SCAN": 4, "r²SCAN": 4}}, {"transition": "(0/-1)", "above_the_valence_band_eV": {"HSE06": 4.86, "DD-r²SCAN": 4.87, "r²SCAN": 4.12}, "growth_of_its_distance_from_the_valence_band_meV_per_GPa": {"HSE06": 10, "DD-r²SCAN": 10, "r²SCAN": 10}, "growth_of_its_distance_from_the_conduction_band_meV_per_GPa": {"HSE06": -4, "DD-r²SCAN": -4, "r²SCAN": -5}}], "agreement_of_the_methods": "Each of the defect's volumes and slopes has 3 methods. Of the 25 that aren't close to zero, they agree on every sign, and their range is a median 2% of the largest size. They agree on the order of the charges' volumes. With r²SCAN in a supercell of 512 sites with its own shape and k-point, the relaxation volume of the charge +1 is 22.7 Å³ against 22.8, which differs by 2% of the host's volume per atom. Its dipole's components change by up to 3.0 eV and its principal values by 0.8, of at most 82.6. With r²SCAN in a supercell of 512 sites with its own shape and k-point, the relaxation volume of the charge 0 is 22.9 Å³ against 23.0, which differs by 1% of the host's volume per atom. Its dipole's components change by up to 0.2 eV and its principal values by 0.5, of at most 80.7. With r²SCAN in a supercell of 512 sites with its own shape and k-point, the relaxation volume of the charge -1 is 24.4 Å³ against 24.5, which differs by 1% of the host's volume per atom. Its dipole's components change by up to 0.4 eV and its principal values by 0.5, of at most 106.0.", "series_in_HSE06": {"hydrostatic_pressure": {"volume_change_%": [-1.5, 0.0, 1.5], "pressure_GPa": [7.27, 0.0, -6.85], "band_gap_eV": [5.365, 5.327, 5.29], "charge_+1": {"change_in_formation_energy_meV": [982, 0, -959], "the_same_at_the_conduction_band_meV": [1020, 0, -996], "mean_distance_from_Sn_to_its_3_nearest_C_Å": [1.978, 1.987, 1.995], "mean_distance_from_Mg_to_its_6_nearest_C_Å": [1.827, 1.837, 1.846]}, "charge_0": {"change_in_formation_energy_meV": [993, 0, -971], "mean_distance_from_Sn_to_its_3_nearest_C_Å": [1.96, 1.968, 1.976], "mean_distance_from_Mg_to_its_6_nearest_C_Å": [1.826, 1.836, 1.845]}, "charge_-1": {"change_in_formation_energy_meV": [1063, 0, -1041], "mean_distance_from_Sn_to_its_3_nearest_C_Å": [1.981, 1.989, 1.998], "mean_distance_from_Mg_to_its_7_nearest_C_Å": [1.865, 1.875, 1.885]}, "(+1/0)_above_the_valence_band_eV": [0.779, 0.767, 0.756], "(0/-1)_above_the_valence_band_eV": [4.93, 4.86, 4.79]}, "biaxial_strain_on_(0 0 1)_unless_another_is_named": {"strain_%": [-2.0, -1.0, 0.0, 1.0, 2.0], "stress_GPa": [-26.75, -12.89, 0.0, 11.97, 23.08], "volume_change_per_unit_strain": 1.76, "band_gap_eV": [5.068, 5.2, 5.327, 4.951, 4.59], "rise_of_the_valence_top_beyond_its_mean_slope_meV": [146, 69, 0, 130, 254], "what_spin–orbit_coupling_would_add_to_that_rise_meV": [0, 0, 0, -5, -5], "charge_+1": {"plane": ["(0 0 1)", "(0 0 1)", null, "(1 0 0)", "(1 0 0)"], "change_in_formation_energy_meV": [2386, 1184, 0, -1029, -2044], "the_same_at_the_conduction_band_meV": [2127, 1057, 0, -1405, -2781], "mean_distance_from_Sn_to_its_3_nearest_C_Å": [1.967, 1.977, 1.987, 1.996, 2.004], "mean_distance_from_Mg_to_its_6_nearest_C_Å": [1.815, 1.826, 1.837, 1.848, 1.86]}, "charge_0": {"change_in_formation_energy_meV": [2343, 1161, 0, -1141, -2264], "mean_distance_from_Sn_to_its_3_nearest_C_Å": [1.95, 1.959, 1.968, 1.977, 1.986], "mean_distance_from_Mg_to_its_6_nearest_C_Å": [1.814, 1.825, 1.836, 1.847, 1.859]}, "charge_-1": {"plane": ["(1 0 0)", "(1 0 0)", null, "(0 0 1)", "(0 0 1)"], "change_in_formation_energy_meV": [2254, 1124, 0, -1429, -2833], "mean_distance_from_Sn_to_its_3_nearest_C_Å": [1.969, 1.979, 1.989, 1.999, 2.008], "mean_distance_from_Mg_to_its_7_nearest_C_Å": [1.851, 1.863, 1.875, 1.886, 1.896]}, "(+1/0)_above_the_valence_band_eV": [0.724, 0.744, 0.767, 0.655, 0.548], "(0/-1)_above_the_valence_band_eV": [4.772, 4.823, 4.86, 4.573, 4.291]}, "uniaxial_stress_along_[1 1 0]_unless_another_is_named": {"strain_%": [-1.0, 0.0, 1.0], "stress_GPa": [-12.67, 0.0, 11.93], "volume_change_per_unit_strain": 0.87, "band_gap_eV": [5.246, 5.327, 5.129], "rise_of_the_valence_top_beyond_its_mean_slope_meV": [52, 0, 63], "what_spin–orbit_coupling_would_add_to_that_rise_meV": [-4, 0, -4], "charge_+1": {"direction": ["[0 1 -1]", null, "[0 1 1]"], "change_in_formation_energy_meV": [450, 0, -692], "the_same_at_the_conduction_band_meV": [369, 0, -890], "mean_distance_from_Sn_to_its_3_nearest_C_Å": [1.981, 1.987, 1.991], "mean_distance_from_Mg_to_its_6_nearest_C_Å": [1.833, 1.837, 1.844]}, "charge_0": {"direction": ["[1 -1 0]", null, "[1 1 0]"], "change_in_formation_energy_meV": [402, 0, -734], "mean_distance_from_Sn_to_its_3_nearest_C_Å": [1.963, 1.968, 1.972], "mean_distance_from_Mg_to_its_6_nearest_C_Å": [1.832, 1.836, 1.843]}, "charge_-1": {"direction": ["[1 -1 0]", null, "[1 1 0]"], "change_in_formation_energy_meV": [288, 0, -1014], "mean_distance_from_Sn_to_its_3_nearest_C_Å": [1.984, 1.989, 1.994], "mean_distance_from_Mg_to_its_7_nearest_C_Å": [1.872, 1.875, 1.882]}, "(+1/0)_above_the_valence_band_eV": [0.72, 0.767, 0.725], "(0/-1)_above_the_valence_band_eV": [4.746, 4.86, 4.58]}}, "run_times": ["HSE06 relaxation and search for lower states of the perfect supercell, in the DFT code (256 atoms): 571 s on 8 vCPUs (AMD EPYC).", "HSE06 relaxation and search for lower states, in the DFT code, 3 runs (256 atoms): 26 to 63 s each on one H100.", "HSE06 relaxations and searches for lower states under strain of the perfect supercell, in the DFT code, 5 runs (256 atoms): 35 to 60 s each on one H200.", "HSE06 relaxations and searches for lower states under strain of the perfect supercell, in the DFT code, 2 runs (256 atoms): 37 to 60 s each on one H100.", "HSE06 relaxations and searches for lower states under strain, in the DFT code, 3 runs (256 atoms): 136 to 169 s each on one H100.", "r²SCAN relaxation and search for lower states of the perfect supercell, in the DFT code (256 atoms): 114 s on 8 vCPUs (AMD EPYC).", "r²SCAN relaxation, in the DFT code, 5 runs (256 atoms): 54 to 154 s each on 8 vCPUs (AMD EPYC 9755).", "DD-r²SCAN relaxation and search for lower states of the perfect supercell, in the DFT code (256 atoms): 37 s on one H200.", "DD-r²SCAN relaxation and search for lower states, in the DFT code, 3 runs (256 atoms): 32 to 48 s each on one H100.", "r²SCAN relaxation and search for lower states, in the DFT code, 3 runs (256 atoms): 133 to 310 s each on 8 vCPUs (AMD EPYC 9755).", "r²SCAN relaxation and search for lower states of the perfect supercell, in the DFT code (512 atoms): 561 s on 16 vCPUs (Intel Xeon).", "r²SCAN relaxation and search for lower states, in the DFT code, 3 runs (512 atoms): 312 to 1,321 s each on 16 vCPUs (AMD EPYC 9755, Intel Xeon 6975P-C)."]}